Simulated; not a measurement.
{"material": "I4/m Ti₅Te₄(100) on Pca2₁ HfO₂(110)", "family": "metals on semiconductors and insulators", "design": {"substrate": "HfO2 Pca2_1", "film": "Ti5Te4", "fit": 1}, "method": "One abrupt interface between two stoichiometric slabs in vacuum, at 0 K, with the film strained to the substrate. Indices are on the axes of each space group's standard setting. Each crystal was relaxed beforehand in r²SCAN+rVV10 in VASP. The learned potential PET-MAD ranked its faces and endings, and with D3 chose the arrangement, and but for magnetic metals and some other magnets set the film's thinning and inner displacements and each slab's far face, which DFT holds as they are. r²SCAN+rVV10 in our DFT code (PAW, 480 eV, dipole correction) relaxed up to 6 Å on each side of the interface, and the same atoms of each slab alone, for up to three pairs of endings. The values are those of the pair with the highest work of separation less the cost of its two cuts, which is the potential's less what the bare slabs gain in DFT. Band edges are those of the unstrained bulk crystals in HSE06, plus any spin–orbit shift from r²SCAN in VASP, lined up by the atoms' potentials in each slab's middle, and followed to the interface along any field there.", "check_against_measurements": {"summary": "The barriers were compared with published measurements on 249 pairs, whatever face was measured and with a pair's two barriers related by its measured gap, and were 0.45 eV off for electrons and 0.53 for holes (root mean square), with the largest misses on wide gaps. Their differences between two substrates under one metal beat predicting none, though for electrons only narrowly without the gaps of over 5 eV, but those between two metals on one substrate didn't: they were 0.44 eV off against 0.38, though 70% of those measured at 0.2 eV or more had the right sign. The works were compared with those of 62 pairs, mostly from liquid drops on ceramics or glass and then raised by 28% (the median by which the solid metals' calculated surface energies exceed their liquids' measured surface tensions), and were 0.76 J/m² too high on average, most of all on nitrides, SiC and diamond, and their differences were worse than predicting none (1.04 against 0.54 J/m²). The dipole is unchecked. Where two metals' barriers were calculated to differ by 0.65 eV or more, the measured difference was typically a third of that, so a ranking of metals is the calculation's, and may not hold in real contacts. The 25 electron barriers that were calculated at 0.6 eV or less, with 1.5 eV or more for holes, were 0.5 eV too low on average. About a fifth of the library was added after this comparison: most of its magnets, ordered alloys and semimetals, every crystal of over 24 atoms, and those with Pr, Nd or a noble gas. Eleven electron barriers with those metals, seven of them Cr's, were then 0.77 eV off, or 0.43 without Cr on BN, which was 2.2 eV too low. Three more were stopped unfinished.", "properties": {"electron barrier": {"bar": "missed, with an error in a change of substrate of 0.63 eV, against a bar of 0.40 and 1.31 for predicting no change", "least_change_taken_as_resolved": "0.65 eV"}, "hole barrier": {"bar": "missed, with an error in a change of substrate of 0.80 eV, against a bar of 0.40 and 1.71 for predicting no change", "least_change_taken_as_resolved": "0.8 eV"}}, "failed": {"a barrier's change between two metals on one substrate": "an error of 0.44 eV, against a bar of 0.40 and 0.38 for predicting no change", "work of separation": "an error in a change of 1.04 J/m², against a bar of 0.45 and 0.54 for predicting no change"}}, "known_limit": "Against measurements of liquid metals on crystals with a gap, this method's works of separation did worse than predicting no change. They are those of ideal, clean faces, and can be many times the measured ones, above all on diamond, SiC and nitrides.", "warnings": ["Nothing tests how far the two crystals would react in time, or whether this interface could be grown. Other faces, endings or oxygen contents can give very different values."], "caution": "Some of these results are doubtful; see the notes after them.", "substrate": {"formula": "HfO2", "space_group": "Pca2_1", "lattice_lengths_A": [5.223, 5.015, 5.037], "face": "(110)", "cells_in_the_ending": 1, "outer_planes_before_relaxing": "HfO₃, Hf at 0.4 Å, O at 0.9 Å, O at 1.3 Å", "on_the_relaxed_bare_face": "each element's outermost atom lies at a depth of 0.0 Å for O and 0.4 Å for Hf", "hse06_gap_eV": 6.04, "r2scan_rvv10_gap_without_spin_orbit_coupling_eV": 4.95, "spin_orbit_coupling_included": true, "bare_ionisation_energy_eV": 7.11, "bare_electron_affinity_eV": 1.07}, "film": {"formula": "Ti5Te4", "space_group": "I4/m", "lattice_lengths_A": [10.152, 10.152, 3.738], "face": "(100)", "cells_in_the_ending": 1, "outer_planes_before_relaxing": "Te, Ti at 0.9 Å, Ti at 1.6 Å, Te at 2.2 Å", "on_the_relaxed_bare_face": "each element's outermost atom lies at a depth of 0.0 Å for Te and 1.2 Å for Ti", "note": "The lattice lengths are the unstrained crystal's, and the bare levels the strained film's.", "bare_work_function_eV": 3.69}, "fit": "2 cells of Ti₅Te₄(100) on 2 of HfO₂(110), with [001] along [1-10], in 72.9 Å² and 174 atoms; the film is strained by −0.8% and −3.1% in the plane and +1.8% along its normal", "values": {"electron_barrier_eV": 1.2, "hole_barrier_eV": 4.84, "work_of_separation_J_per_m2": 0.75, "shortest_distance_across_A": 1.97, "interface_dipole_eV": 1.42}, "standard_errors": {}, "definitions": {"electron_barrier_eV": "The substrate's conduction edge less the Fermi level.", "hole_barrier_eV": "The Fermi level less the substrate's valence edge.", "work_of_separation_J_per_m2": "The energy to part the interface into two relaxed slabs, with the film still strained.", "shortest_distance_across_A": "The shortest distance between an atom of the substrate and one of the film.", "interface_dipole_eV": "How far joining raises the film's levels against the substrate's, from where a common vacuum level puts them."}, "search": ["the learned potential PET-MAD, with D3's dispersion, relaxed 32 placings of 2 pairs of endings, and has a work of separation of 0.94 J/m² for this one", "HfO₂ ends, before relaxing and in one cell of its face, in HfO₃, Hf at 0.4 Å, O at 0.9 Å, O at 1.3 Å", "Ti₅Te₄ ends, before relaxing and in one cell of its face, in Te, Ti at 0.9 Å, Ti at 1.6 Å, Te at 2.2 Å"], "other_endings": ["in the same DFT with HfO₂ ending in O, Hf₂O at 0.6 Å, O₂ at 0.9 Å, HfO₃ at 2.4 Å, which ranks 0.11 J/m² behind: electron barrier 2.44 eV, hole barrier 3.60 eV, dipole +0.11 eV and work of separation 0.77 J/m², with a bare ionisation energy of 7.17 eV for HfO₂ and Ti–O nearest across (its joined cell's furthest atom, of O, moved 0.59 Å)"], "bonding": "shortest distance across 1.97 Å (Ti–O, the film's atom first); contacts within 1.17 times their covalent radii and 0.7 Å of both atoms' shortest: Ti–O 2.7 per nm² at 1.97–2.05 Å, Te–Hf 4.1 per nm² at 3.04–3.56 Å", "structure": {"cell_A": [[0.0, 7.24, 0.0], [-10.074, 0.0, 0.0], [0.0, 0.0, 48.0]], "symbols": "O O O Hf Hf O O Hf Hf O O O O O O Hf Hf O O Hf Hf O O O O O O Hf Hf O O Hf Hf O O O O O O Hf Hf O O Hf Hf O O O O O O Hf Hf O O Hf Hf O O O O O O Hf Hf O O Hf Hf O O O O O O Hf Hf O O Hf Hf O O O O O O Hf Hf O O Hf Hf O O O O O O Hf Hf O O Hf Hf O O O O O O Hf Hf O O Hf Hf O O O Te Ti Ti Te Ti Te Ti Ti Te Te Ti Ti Te Ti Te Ti Ti Te Te Ti Ti Te Ti Te Ti Ti Te Te Ti Ti Te Ti Te Ti Ti Te Te Ti Ti Te Ti Te Ti Ti Te Te Ti Ti Te Ti Te Ti Ti Te", "substrate_atoms": 120, "positions_from_the_learned_potential_A": [[-3.82, 3.31, 6.54], [-1.64, 0.47, 6.58], [-1.22, 3.24, 6.72], [-5.0, 4.9, 6.99], [-5.1, 1.58, 7.02], [-4.19, 6.81, 7.07], [-1.77, 5.32, 7.88], [-2.51, 3.36, 8.3], [-2.5, 7.16, 8.32], [-3.76, 1.67, 8.65], [-4.29, 4.51, 8.75], [-1.22, 1.63, 8.76], [-3.78, 6.79, 10.12], [-1.81, 3.94, 10.17], [-1.26, 6.7, 10.26], [-5.02, 1.24, 10.43], [-5.06, 5.04, 10.58], [-4.33, 3.07, 11.03], [-1.82, 1.58, 11.47], [-2.52, 6.87, 11.98], [-2.52, 3.38, 12.11], [-3.78, 5.2, 12.25], [-4.34, 0.69, 12.33], [-1.26, 5.09, 12.36], [-3.78, 3.04, 13.77], [-1.82, 0.19, 13.8], [-1.26, 2.92, 13.88], [-5.03, 4.74, 14.02], [-5.03, 1.25, 14.15], [-4.34, 6.54, 14.66], [-1.82, 5.05, 15.09], [-2.52, 3.11, 15.6], [-2.52, 6.85, 15.72], [-3.78, 1.43, 15.87], [-4.34, 4.16, 15.95], [-1.26, 1.32, 15.98], [-3.78, 6.51, 17.39], [-1.82, 3.67, 17.42], [-1.26, 6.39, 17.5], [-5.03, 0.98, 17.64], [-5.03, 4.72, 17.77], [-4.33, 2.77, 18.26], [-1.79, 1.26, 18.74], [-2.55, 6.57, 19.16], [-2.53, 3.06, 19.28], [-3.79, 4.89, 19.51], [-4.3, 0.41, 19.59], [-1.29, 4.79, 19.57], [-3.73, 2.72, 20.99], [-1.63, 6.97, 20.98], [-1.22, 2.69, 21.05], [-4.99, 4.42, 21.39], [-4.98, 0.96, 21.45], [-4.21, 6.24, 21.87], [-1.56, 4.75, 22.64], [-2.55, 2.79, 22.75], [-2.41, 6.67, 22.78], [-3.66, 1.08, 23.02], [-4.16, 3.86, 23.16], [-1.24, 1.05, 23.08], [-8.86, 3.31, 6.54], [-6.67, 0.47, 6.58], [-6.25, 3.24, 6.72], [-10.04, 4.9, 6.99], [-0.06, 1.58, 7.02], [-9.23, 6.81, 7.07], [-6.81, 5.32, 7.88], [-7.55, 3.36, 8.3], [-7.53, 7.16, 8.32], [-8.8, 1.67, 8.65], [-9.32, 4.51, 8.75], [-6.26, 1.63, 8.76], [-8.82, 6.79, 10.12], [-6.85, 3.94, 10.17], [-6.3, 6.7, 10.26], [-10.05, 1.24, 10.43], [-0.02, 5.04, 10.58], [-9.37, 3.07, 11.03], [-6.86, 1.58, 11.47], [-7.55, 6.87, 11.98], [-7.55, 3.38, 12.11], [-8.81, 5.2, 12.25], [-9.38, 0.69, 12.33], [-6.29, 5.09, 12.36], [-8.81, 3.04, 13.77], [-6.86, 0.19, 13.8], [-6.29, 2.92, 13.88], [-10.07, 4.74, 14.02], [-10.07, 1.25, 14.15], [-9.38, 6.54, 14.66], [-6.86, 5.05, 15.09], [-7.55, 3.11, 15.6], [-7.55, 6.85, 15.72], [-8.81, 1.43, 15.87], [-9.38, 4.16, 15.95], [-6.29, 1.32, 15.98], [-8.81, 6.51, 17.39], [-6.86, 3.67, 17.42], [-6.29, 6.39, 17.5], [-10.07, 0.98, 17.64], [-10.07, 4.72, 17.77], [-9.38, 2.79, 18.35], [-6.82, 1.3, 18.77], [-7.53, 6.59, 19.18], [-7.54, 3.11, 19.35], [-8.83, 4.95, 19.48], [-9.27, 0.49, 19.64], [-6.31, 4.79, 19.65], [-8.79, 3.03, 21.33], [-6.76, 7.04, 21.06], [-6.25, 2.63, 21.14], [-0.09, 4.57, 21.16], [-10.02, 1.06, 21.45], [-9.29, 6.2, 21.99], [-6.77, 4.75, 22.7], [-7.36, 2.69, 22.93], [-7.5, 6.65, 22.84], [-8.71, 1.16, 23.01], [-7.81, 3.08, 24.88], [-6.25, 1.0, 23.26], [-9.04, 6.58, 41.46], [-0.69, 1.15, 40.26], [-7.97, 1.15, 39.65], [-2.48, 6.58, 39.17], [-9.68, 6.58, 38.5], [-6.75, 6.58, 37.96], [-1.54, 1.15, 37.26], [-8.36, 1.15, 36.59], [-4.06, 1.15, 36.2], [-0.19, 6.58, 35.66], [-5.92, 6.57, 35.31], [-2.74, 6.59, 34.62], [-7.5, 1.14, 33.95], [-4.64, 1.15, 33.36], [-1.79, 1.15, 32.77], [-6.54, 6.57, 32.1], [-3.37, 2.96, 31.41], [-9.1, 6.57, 31.06], [-5.23, 1.14, 30.51], [-0.89, 1.15, 30.13], [-7.74, 1.04, 29.37], [-2.56, 6.58, 28.85], [-9.58, 6.57, 28.22], [-6.87, 6.6, 27.19], [-1.24, 0.96, 27.17], [-8.46, 1.55, 26.06], [-10.07, 6.53, 25.29], [-9.04, 2.96, 41.46], [-0.69, 4.77, 40.26], [-7.97, 4.77, 39.65], [-2.48, 2.96, 39.17], [-9.68, 2.96, 38.5], [-6.75, 2.96, 37.96], [-1.54, 4.77, 37.26], [-8.36, 4.77, 36.59], [-4.06, 4.77, 36.2], [-0.19, 2.96, 35.66], [-5.92, 2.95, 35.31], [-2.74, 2.97, 34.62], [-7.5, 4.76, 33.95], [-4.64, 4.77, 33.36], [-1.79, 4.77, 32.77], [-6.54, 2.95, 32.1], [-3.37, 6.58, 31.41], [-9.03, 2.96, 30.95], [-5.23, 4.77, 30.51], [-0.9, 4.76, 30.14], [-7.74, 4.87, 29.36], [-2.48, 2.95, 28.74], [-9.59, 2.96, 28.09], [-6.68, 2.94, 27.71], [-1.28, 4.95, 27.18], [-8.42, 4.41, 26.14], [-0.8, 2.97, 25.39]], "relaxed_positions_A": [[-3.82, 3.31, 6.54], [-1.64, 0.47, 6.58], [-1.22, 3.24, 6.72], [-5.0, 4.9, 6.99], [-5.1, 1.58, 7.02], [-4.19, 6.81, 7.07], [-1.77, 5.32, 7.88], [-2.51, 3.36, 8.3], [-2.5, 7.16, 8.32], [-3.76, 1.67, 8.65], [-4.29, 4.51, 8.75], [-1.22, 1.63, 8.76], [-3.78, 6.79, 10.12], [-1.81, 3.94, 10.17], [-1.26, 6.7, 10.26], [-5.02, 1.24, 10.43], [-5.06, 5.04, 10.58], [-4.33, 3.07, 11.03], [-1.82, 1.58, 11.47], [-2.52, 6.87, 11.98], [-2.52, 3.38, 12.11], [-3.78, 5.2, 12.25], [-4.34, 0.69, 12.33], [-1.26, 5.09, 12.36], [-3.78, 3.04, 13.77], [-1.82, 0.19, 13.8], [-1.26, 2.92, 13.88], [-5.03, 4.74, 14.02], [-5.03, 1.25, 14.15], [-4.34, 6.54, 14.66], [-1.82, 5.05, 15.09], [-2.52, 3.11, 15.6], [-2.52, 6.85, 15.72], [-3.78, 1.43, 15.87], [-4.34, 4.16, 15.95], [-1.26, 1.32, 15.98], [-3.78, 6.51, 17.39], [-1.82, 3.67, 17.42], [-1.26, 6.39, 17.5], [-5.03, 0.98, 17.64], [-5.03, 4.72, 17.77], [-4.34, 2.77, 18.24], [-1.82, 1.26, 18.71], [-2.55, 6.57, 19.19], [-2.53, 3.06, 19.31], [-3.78, 4.89, 19.47], [-4.32, 0.4, 19.57], [-1.28, 4.79, 19.55], [-3.72, 2.72, 20.98], [-1.64, 6.97, 20.98], [-1.21, 2.68, 21.03], [-5.0, 4.42, 21.42], [-4.97, 0.94, 21.47], [-4.17, 6.22, 21.86], [-1.6, 4.74, 22.56], [-2.52, 2.79, 22.79], [-2.39, 6.67, 22.82], [-3.64, 1.08, 23.01], [-4.18, 3.82, 23.16], [-1.22, 1.05, 23.04], [-8.86, 3.31, 6.54], [-6.67, 0.47, 6.58], [-6.25, 3.24, 6.72], [-10.04, 4.9, 6.99], [-0.06, 1.58, 7.02], [-9.23, 6.81, 7.07], [-6.81, 5.32, 7.88], [-7.55, 3.36, 8.3], [-7.53, 7.16, 8.32], [-8.8, 1.67, 8.65], [-9.32, 4.51, 8.75], [-6.26, 1.63, 8.76], [-8.82, 6.79, 10.12], [-6.85, 3.94, 10.17], [-6.3, 6.7, 10.26], [-10.05, 1.24, 10.43], [-0.02, 5.04, 10.58], [-9.37, 3.07, 11.03], [-6.86, 1.58, 11.47], [-7.55, 6.87, 11.98], [-7.55, 3.38, 12.11], [-8.81, 5.2, 12.25], [-9.38, 0.69, 12.33], [-6.29, 5.09, 12.36], [-8.81, 3.04, 13.77], [-6.86, 0.19, 13.8], [-6.29, 2.92, 13.88], [-10.07, 4.74, 14.02], [-10.07, 1.25, 14.15], [-9.38, 6.54, 14.66], [-6.86, 5.05, 15.09], [-7.55, 3.11, 15.6], [-7.55, 6.85, 15.72], [-8.81, 1.43, 15.87], [-9.38, 4.16, 15.95], [-6.29, 1.32, 15.98], [-8.81, 6.51, 17.39], [-6.86, 3.67, 17.42], [-6.29, 6.39, 17.5], [-10.07, 0.98, 17.64], [-10.07, 4.72, 17.77], [-9.39, 2.78, 18.33], [-6.84, 1.3, 18.73], [-7.52, 6.59, 19.22], [-7.54, 3.11, 19.39], [-8.82, 4.95, 19.45], [-9.29, 0.46, 19.61], [-6.3, 4.77, 19.63], [-8.78, 3.03, 21.29], [-6.75, 7.02, 21.06], [-6.25, 2.6, 21.1], [-0.08, 4.57, 21.16], [-10.02, 1.05, 21.44], [-9.27, 6.18, 21.96], [-6.76, 4.73, 22.64], [-7.35, 2.68, 22.95], [-7.51, 6.63, 22.9], [-8.67, 1.14, 22.94], [-7.91, 3.07, 24.82], [-6.23, 0.98, 23.24], [-9.07, 6.6, 41.44], [-0.72, 1.17, 40.25], [-8.01, 1.17, 39.63], [-2.52, 6.6, 39.16], [-9.71, 6.6, 38.48], [-6.78, 6.6, 37.94], [-1.57, 1.17, 37.25], [-8.39, 1.17, 36.58], [-4.09, 1.17, 36.19], [-0.22, 6.6, 35.65], [-5.95, 6.59, 35.29], [-2.78, 6.6, 34.61], [-7.53, 1.16, 33.94], [-4.68, 1.17, 33.35], [-1.82, 1.17, 32.75], [-6.57, 6.59, 32.08], [-3.4, 2.98, 31.4], [-9.14, 6.59, 31.03], [-5.28, 1.16, 30.48], [-0.95, 1.19, 30.13], [-7.8, 1.04, 29.32], [-2.59, 6.61, 28.85], [-9.63, 6.6, 28.17], [-6.94, 6.61, 27.12], [-1.29, 0.99, 27.16], [-8.56, 1.55, 26.03], [-10.16, 6.55, 25.27], [-9.07, 2.98, 41.44], [-0.72, 4.79, 40.25], [-8.01, 4.79, 39.63], [-2.52, 2.98, 39.16], [-9.71, 2.98, 38.48], [-6.78, 2.98, 37.94], [-1.57, 4.79, 37.25], [-8.39, 4.79, 36.58], [-4.09, 4.79, 36.19], [-0.22, 2.98, 35.65], [-5.95, 2.97, 35.29], [-2.78, 2.98, 34.61], [-7.53, 4.78, 33.94], [-4.68, 4.79, 33.35], [-1.82, 4.79, 32.75], [-6.57, 2.97, 32.08], [-3.4, 6.6, 31.4], [-9.06, 2.98, 30.92], [-5.28, 4.79, 30.48], [-0.96, 4.77, 30.13], [-7.8, 4.91, 29.3], [-2.53, 2.98, 28.73], [-9.68, 2.97, 28.11], [-6.75, 2.96, 27.64], [-1.3, 4.98, 27.19], [-8.52, 4.45, 26.08], [-0.93, 3.0, 25.37]], "largest_force_eV_per_A": 0.059}, "notes_on_the_results": {"warnings": ["The joined cell has rearranged, moving an atom of O in HfO₂ by 2.3 Å, and another search could end elsewhere.", "The crystals have begun to react or mix, and the values include that. These atoms have lost at least half of their shortest bonds to their own crystal, and are bonded to the other: 1 O of HfO₂ (from Hf to Ti)."]}, "run_times": ["structure search with the learned potential PET-MAD and D3 (174 atoms): 411 s on 16 vCPUs (AMD EPYC).", "r²SCAN+rVV10 potentials and edges of a bulk crystal in our DFT code (12 atoms): 10 s on 16 vCPUs (Intel Xeon).", "HSE06 band edges of a bulk crystal in our DFT code (12 atoms): 11 s on 16 vCPUs (AMD EPYC).", "r²SCAN+rVV10 relaxation of a slab in our DFT code, 5 runs (54 to 174 atoms): 54 to 885 s each on 16 vCPUs (AMD EPYC, Intel Xeon).", "r²SCAN+rVV10 single point of a slab in our DFT code, 2 runs (174 atoms): 368 to 406 s each on 60 vCPUs (Intel Xeon).", "r²SCAN+rVV10 single point of a slab in our DFT code, 3 runs (54 to 120 atoms): 194 to 275 s each on 16 vCPUs (AMD EPYC, Intel Xeon)."]}